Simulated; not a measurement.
{"material": "Cmce BaSiN₂(010) on R-3m KLaO₂(10-14)", "family": "junctions of semiconductors and insulators", "design": {"substrate": "KLaO2", "film": "BaSiN2", "fit": 1}, "method": "One abrupt interface between two stoichiometric slabs in vacuum, at 0 K, with the film strained to the substrate. Indices are on the axes of each space group's standard setting. Each crystal was relaxed beforehand in r²SCAN+rVV10 in VASP. The learned potential PET-MAD ranked its faces and endings, and with D3 chose the arrangement, and but for magnetic metals and some other magnets set the film's thinning and inner displacements and each slab's far face, which DFT holds as they are. r²SCAN+rVV10 in our DFT code (PAW, 480 eV, dipole correction) relaxed up to 6 Å on each side of the interface, and the same atoms of each slab alone, for up to three pairs of endings. The values are those of the pair with the highest work of separation less the cost of its two cuts, which is the potential's less what the bare slabs gain in DFT. Band edges are those of the unstrained bulk crystals in HSE06, plus any spin–orbit shift from r²SCAN in VASP, lined up by the atoms' potentials in each slab's middle, and followed to the interface along any field there.", "check_against_measurements": {"summary": "The valence offsets were compared with published measurements on 103 pairs, whatever face was measured, and the conduction offsets on 40, many of them derived from measured gaps. They were 0.91 and 0.93 eV off (root mean square). Half of the valence offsets were within 0.38 eV, but 19 missed by over 1 eV, and the worst by 3.9 eV. Sorted afterwards, those with a face that is said to be made neutral by a partly filled plane, or with a warning of a field, did no better than predicting no change, and those with a gap of over 6 eV were about 1.2 eV off. The work and the dipole are unchecked. About a fifth of the library was added after this comparison: most of its magnets, ordered alloys and semimetals, every crystal of over 24 atoms, and those with Pr, Nd or a noble gas.", "properties": {"valence offset": {"bar": "missed, with a mean error in a change of 0.92 eV, against a bar of 0.35 and 1.76 for predicting no change", "least_change_taken_as_resolved": "0.95 eV"}, "conduction offset": {"bar": "missed, with a mean error in a change of 0.70 eV, against a bar of 0.35 and 1.42 for predicting no change", "least_change_taken_as_resolved": "0.95 eV"}}}, "known_limit": "Our DFT code often warns that a k-mesh, which is shifted off Γ, lacks the crystal's symmetry. For 107 bulk crystals with that warning, the HSE06 gaps were within 0.1 eV of VASP's. Its effect on the slabs is untested.", "warnings": ["Nothing tests how far the two crystals would react in time, or whether this interface could be grown. Other faces, endings or oxygen contents can give very different values."], "caution": "Some of these results are doubtful; see the notes after them.", "substrate": {"formula": "KLaO2", "space_group": "R-3m", "lattice_lengths_A": [3.703, 3.703, 18.497], "face": "(10-14)", "cells_in_the_ending": 1, "outer_planes_before_relaxing": "KLaO, O at 0.4 Å, KLaO at 2.8 Å", "on_the_relaxed_bare_face": "each element's outermost atom lies at a depth of 0.0 Å for K, 0.1 Å for O and 0.1 Å for La", "hse06_gap_eV": 5.13, "r2scan_rvv10_gap_without_spin_orbit_coupling_eV": 4.18, "spin_orbit_coupling_included": true, "bare_ionisation_energy_eV": 4.73, "bare_electron_affinity_eV": -0.4}, "film": {"formula": "BaSiN2", "space_group": "Cmce", "lattice_lengths_A": [5.599, 11.371, 7.574], "face": "(010)", "cells_in_the_ending": 1, "outer_planes_before_relaxing": "Ba₂, N₄ at 0.7 Å, Si₂ at 1.3 Å, Si₂ at 2.4 Å", "on_the_relaxed_bare_face": "each element's outermost atom lies at a depth of 0.0 Å for Ba, 0.7 Å for N and 1.2 Å for Si", "note": "The lattice lengths are the unstrained crystal's, and the bare levels the strained film's.", "hse06_gap_eV": 4.14, "r2scan_rvv10_gap_without_spin_orbit_coupling_eV": 3.4, "spin_orbit_coupling_included": true, "bare_ionisation_energy_eV": 2.09, "bare_electron_affinity_eV": -2.05}, "fit": "2 cells of BaSiN₂(010) on 3 of KLaO₂(10-14), with [001] along [20-2-1], in 83.4 Å² and 212 atoms; the film is strained by −0.8% and −0.9% in the plane and +1.0% along its normal", "values": {"valence_offset_eV": 2.08, "conduction_offset_eV": 1.08, "work_of_separation_J_per_m2": 0.66, "shortest_distance_across_A": 2.67, "interface_dipole_eV": -0.57, "alignment": "staggered (type II), with the lower conduction edge in KLaO₂ and the higher valence edge in BaSiN₂"}, "standard_errors": {}, "definitions": {"valence_offset_eV": "The film's valence edge less the substrate's.", "conduction_offset_eV": "The film's conduction edge less the substrate's.", "work_of_separation_J_per_m2": "The energy to part the interface into two relaxed slabs, with the film still strained.", "shortest_distance_across_A": "The shortest distance between an atom of the substrate and one of the film.", "interface_dipole_eV": "How far joining raises the film's levels against the substrate's, from where a common vacuum level puts them."}, "search": ["the learned potential PET-MAD, with D3's dispersion, relaxed 32 placings, and has a work of separation of 0.64 J/m² for this one", "KLaO₂ ends, before relaxing and in one cell of its face, in KLaO, O at 0.4 Å, KLaO at 2.8 Å", "BaSiN₂ ends, before relaxing and in one cell of its face, in Ba₂, N₄ at 0.7 Å, Si₂ at 1.3 Å, Si₂ at 2.4 Å"], "other_endings": [], "bonding": "shortest distance across 2.67 Å (Ba–O, the film's atom first); contacts within 1.17 times their covalent radii and 0.7 Å of both atoms' shortest: Ba–O 4.8 per nm² at 2.67–3.17 Å, N–La 2.4 per nm² at 2.96–3.01 Å, Ba–K 3.6 per nm² at 3.20–3.31 Å, Ba–La 1.2 per nm² at 3.47 Å", "structure": {"cell_A": [[0.0, 7.503, 0.0], [-11.11, 0.0, 0.0], [0.0, 0.0, 53.76]], "symbols": "O K La O O K La O O K La O O K La O O K La O O K La O O K La O O K La O O K La O O K La O O K La O O K La O O K La O O K La O O K La O O K La O O K La O O K La O O K La O O K La O O K La O Ba Ba N N N N Si Si Si Si N N N N Ba Ba Ba Ba N N N N Si Si Si Si N N N N Ba Ba Ba Ba N N N N Si Si Si Si N N N N Ba Ba Ba Ba N N N N Si Si Si Si N N N N Ba Ba Ba Ba N N N N Si Si Si Si N N N N Ba Ba Ba Ba N N N N Si Si Si Si N N N N Ba Ba Ba Ba N N N N Si Si Si Si N N N N Ba Ba Ba Ba N N N N Si Si Si Si N N N N Ba Ba", "substrate_atoms": 84, "positions_from_the_learned_potential_A": [[-5.56, 6.31, 7.31], [-3.7, 4.12, 7.22], [-3.7, 0.26, 7.38], [-5.56, 1.93, 7.56], [-7.4, 0.55, 9.71], [-5.55, 5.88, 9.98], [-5.56, 2.17, 9.92], [-3.7, 3.74, 10.16], [-5.55, 2.35, 12.39], [-3.7, 0.19, 12.59], [-3.7, 3.94, 12.59], [-5.55, 5.54, 12.78], [-7.41, 4.18, 15.03], [-5.55, 2.02, 15.22], [-5.55, 5.77, 15.22], [-3.7, 7.37, 15.42], [-5.55, 6.01, 17.66], [-3.7, 3.85, 17.86], [-3.7, 0.1, 17.86], [-5.55, 1.69, 18.05], [-7.41, 0.3, 20.29], [-5.55, 5.56, 20.45], [-5.56, 1.89, 20.49], [-3.7, 3.41, 20.78], [-5.57, 1.92, 22.99], [-7.41, 7.38, 22.91], [-7.39, 3.66, 23.2], [-5.52, 5.04, 23.02], [-1.85, 6.31, 7.31], [-11.11, 4.12, 7.22], [-0.0, 0.26, 7.38], [-1.85, 1.93, 7.56], [-3.7, 0.55, 9.71], [-1.85, 5.88, 9.98], [-1.85, 2.17, 9.92], [-0.0, 3.74, 10.16], [-1.85, 2.35, 12.39], [-0.0, 0.19, 12.59], [-0.0, 3.94, 12.59], [-1.85, 5.54, 12.78], [-3.7, 4.18, 15.03], [-1.85, 2.02, 15.22], [-1.85, 5.77, 15.22], [-0.0, 7.37, 15.42], [-1.85, 6.01, 17.66], [-0.0, 3.85, 17.86], [-0.0, 0.1, 17.86], [-1.85, 1.69, 18.05], [-3.69, 0.3, 20.29], [-1.9, 5.59, 20.45], [-1.83, 1.92, 20.52], [-0.01, 3.57, 20.77], [-1.69, 2.08, 22.92], [-3.75, 7.34, 22.89], [-3.72, 3.61, 23.23], [-1.97, 5.25, 23.17], [-9.26, 6.31, 7.31], [-7.4, 4.12, 7.22], [-7.41, 0.26, 7.38], [-9.26, 1.93, 7.56], [-11.11, 0.55, 9.71], [-9.26, 5.88, 9.98], [-9.26, 2.17, 9.92], [-7.41, 3.74, 10.16], [-9.26, 2.35, 12.39], [-7.41, 0.19, 12.59], [-7.41, 3.94, 12.59], [-9.26, 5.54, 12.78], [-11.11, 4.18, 15.03], [-9.26, 2.02, 15.22], [-9.26, 5.77, 15.22], [-7.41, 7.37, 15.42], [-9.26, 6.01, 17.66], [-7.41, 3.85, 17.86], [-7.41, 0.1, 17.86], [-9.26, 1.69, 18.05], [-11.1, 0.3, 20.28], [-9.21, 5.61, 20.43], [-9.28, 1.94, 20.52], [-7.39, 3.44, 20.75], [-9.36, 2.14, 22.88], [-0.0, 7.27, 22.83], [-11.11, 3.82, 23.19], [-9.17, 5.28, 23.17], [-2.91, 2.11, 46.54], [-0.13, 5.15, 46.54], [-2.91, 4.82, 45.77], [-0.13, 2.43, 45.77], [-1.52, 7.38, 45.73], [-4.3, 7.37, 45.73], [-2.91, 6.52, 45.22], [-0.13, 0.74, 45.22], [-2.91, 4.43, 44.04], [-5.68, 2.82, 44.04], [-4.29, 3.63, 43.45], [-1.52, 3.63, 43.44], [-2.91, 6.11, 43.49], [-0.13, 1.14, 43.49], [-2.91, 1.24, 42.73], [-5.68, 6.01, 42.72], [-0.13, 2.23, 40.8], [-2.91, 5.01, 40.8], [-0.13, 4.87, 40.04], [-2.91, 2.37, 40.04], [-4.3, 7.37, 40.04], [-1.52, 7.37, 40.03], [-0.13, 6.55, 39.46], [-2.91, 0.69, 39.46], [-5.68, 4.44, 38.32], [-2.91, 2.8, 38.32], [-1.52, 3.62, 37.75], [-4.3, 3.62, 37.75], [-0.13, 6.12, 37.74], [-2.91, 1.12, 37.74], [-5.69, 1.26, 36.98], [-2.91, 5.98, 36.98], [-2.91, 2.23, 35.05], [-0.13, 5.01, 35.05], [-2.91, 4.87, 34.3], [-0.13, 2.37, 34.3], [-1.52, 7.37, 34.29], [-4.3, 7.37, 34.29], [-2.91, 6.55, 33.72], [-0.13, 0.69, 33.72], [-2.91, 4.44, 32.58], [-5.68, 2.8, 32.58], [-4.3, 3.62, 32.01], [-1.52, 3.62, 32.01], [-2.91, 6.12, 32.0], [-0.13, 1.12, 32.0], [-2.91, 1.26, 31.24], [-5.68, 5.98, 31.24], [-0.13, 2.27, 29.33], [-2.92, 4.98, 29.34], [-0.11, 4.9, 28.57], [-2.96, 2.38, 28.53], [-4.3, 7.34, 28.58], [-1.52, 7.4, 28.6], [-0.12, 6.58, 28.03], [-2.92, 0.69, 28.01], [-5.68, 4.47, 26.69], [-2.92, 2.77, 26.79], [-1.5, 3.61, 26.31], [-4.27, 3.62, 26.14], [-0.13, 6.16, 26.31], [-2.9, 1.08, 26.28], [-5.66, 1.26, 25.63], [-2.8, 5.94, 25.65], [-8.46, 2.11, 46.54], [-5.68, 5.15, 46.54], [-8.46, 4.82, 45.77], [-5.69, 2.43, 45.77], [-7.08, 7.38, 45.73], [-9.85, 7.37, 45.73], [-8.46, 6.52, 45.22], [-5.69, 0.74, 45.22], [-8.46, 4.43, 44.04], [-0.13, 2.82, 44.04], [-9.85, 3.63, 43.45], [-7.07, 3.63, 43.44], [-8.46, 6.11, 43.49], [-5.68, 1.14, 43.49], [-8.46, 1.24, 42.73], [-0.13, 6.01, 42.72], [-5.69, 2.23, 40.8], [-8.46, 5.01, 40.8], [-5.68, 4.87, 40.04], [-8.46, 2.37, 40.04], [-9.85, 7.37, 40.04], [-7.08, 7.37, 40.03], [-5.68, 6.55, 39.46], [-8.46, 0.69, 39.46], [-0.13, 4.44, 38.32], [-8.46, 2.8, 38.32], [-7.07, 3.62, 37.75], [-9.85, 3.62, 37.75], [-5.68, 6.12, 37.74], [-8.46, 1.12, 37.74], [-0.13, 1.26, 36.98], [-8.46, 5.98, 36.98], [-8.46, 2.23, 35.05], [-5.68, 5.01, 35.05], [-8.46, 4.87, 34.3], [-5.68, 2.37, 34.3], [-7.08, 7.37, 34.29], [-9.85, 7.37, 34.29], [-8.46, 6.55, 33.72], [-5.69, 0.69, 33.72], [-8.46, 4.44, 32.58], [-0.13, 2.8, 32.58], [-9.85, 3.62, 32.01], [-7.07, 3.62, 32.01], [-8.46, 6.12, 32.0], [-5.69, 1.12, 32.0], [-8.46, 1.26, 31.24], [-0.13, 5.98, 31.24], [-5.69, 2.24, 29.33], [-8.45, 4.99, 29.34], [-5.69, 4.82, 28.46], [-8.41, 2.4, 28.5], [-9.85, 7.41, 28.59], [-7.07, 7.35, 28.57], [-5.69, 6.52, 27.97], [-8.44, 0.7, 27.99], [-0.12, 4.47, 26.85], [-8.45, 2.77, 26.75], [-7.08, 3.62, 26.1], [-9.88, 3.61, 26.27], [-5.68, 6.17, 26.24], [-8.47, 1.08, 26.26], [-0.16, 1.34, 25.62], [-8.56, 5.96, 25.67]], "relaxed_positions_A": [[-5.56, 6.31, 7.31], [-3.7, 4.12, 7.22], [-3.7, 0.26, 7.38], [-5.56, 1.93, 7.56], [-7.4, 0.55, 9.71], [-5.55, 5.88, 9.98], [-5.56, 2.17, 9.92], [-3.7, 3.74, 10.16], [-5.55, 2.35, 12.39], [-3.7, 0.19, 12.59], [-3.7, 3.94, 12.59], [-5.55, 5.54, 12.78], [-7.41, 4.18, 15.03], [-5.55, 2.02, 15.22], [-5.55, 5.77, 15.22], [-3.7, 7.37, 15.42], [-5.55, 6.01, 17.66], [-3.7, 3.85, 17.86], [-3.7, 0.1, 17.86], [-5.55, 1.69, 18.05], [-7.41, 0.31, 20.29], [-5.55, 5.56, 20.45], [-5.56, 1.89, 20.5], [-3.7, 3.42, 20.79], [-5.57, 1.94, 22.99], [-7.41, 7.38, 22.91], [-7.39, 3.66, 23.2], [-5.52, 5.06, 23.0], [-1.85, 6.31, 7.31], [-11.11, 4.12, 7.22], [-0.0, 0.26, 7.38], [-1.85, 1.93, 7.56], [-3.7, 0.55, 9.71], [-1.85, 5.88, 9.98], [-1.85, 2.17, 9.92], [-0.0, 3.74, 10.16], [-1.85, 2.35, 12.39], [0.0, 0.19, 12.59], [0.0, 3.94, 12.59], [-1.85, 5.54, 12.78], [-3.7, 4.18, 15.03], [-1.85, 2.02, 15.22], [-1.85, 5.77, 15.22], [0.0, 7.37, 15.42], [-1.85, 6.01, 17.66], [0.0, 3.85, 17.86], [0.0, 0.1, 17.86], [-1.85, 1.69, 18.05], [-3.7, 0.3, 20.29], [-1.91, 5.6, 20.45], [-1.83, 1.92, 20.53], [-0.01, 3.58, 20.78], [-1.69, 2.07, 22.92], [-3.75, 7.35, 22.89], [-3.71, 3.61, 23.23], [-1.97, 5.26, 23.17], [-9.26, 6.31, 7.31], [-7.4, 4.12, 7.22], [-7.41, 0.26, 7.38], [-9.26, 1.93, 7.56], [-11.11, 0.55, 9.71], [-9.26, 5.88, 9.98], [-9.26, 2.17, 9.92], [-7.41, 3.74, 10.16], [-9.26, 2.35, 12.39], [-7.41, 0.19, 12.59], [-7.41, 3.94, 12.59], [-9.26, 5.54, 12.78], [-11.11, 4.18, 15.03], [-9.26, 2.02, 15.22], [-9.26, 5.77, 15.22], [-7.41, 7.37, 15.42], [-9.26, 6.01, 17.66], [-7.41, 3.85, 17.86], [-7.41, 0.1, 17.86], [-9.26, 1.69, 18.05], [-11.11, 0.3, 20.28], [-9.21, 5.61, 20.44], [-9.27, 1.93, 20.52], [-7.4, 3.45, 20.76], [-9.37, 2.12, 22.88], [0.0, 7.27, 22.83], [-11.11, 3.82, 23.17], [-9.17, 5.29, 23.16], [-2.91, 2.11, 46.55], [-0.13, 5.16, 46.55], [-2.91, 4.83, 45.78], [-0.13, 2.44, 45.78], [-1.52, 7.39, 45.74], [-4.3, 7.38, 45.74], [-2.91, 6.52, 45.23], [-0.13, 0.74, 45.23], [-2.9, 4.44, 44.05], [-5.68, 2.83, 44.05], [-4.29, 3.63, 43.46], [-1.52, 3.63, 43.46], [-2.9, 6.12, 43.5], [-0.13, 1.15, 43.5], [-2.9, 1.25, 42.74], [-5.68, 6.02, 42.74], [-0.13, 2.24, 40.81], [-2.91, 5.02, 40.81], [-0.13, 4.88, 40.05], [-2.91, 2.38, 40.05], [-4.3, 7.38, 40.05], [-1.52, 7.38, 40.04], [-0.13, 6.56, 39.47], [-2.91, 0.7, 39.47], [-5.68, 4.45, 38.33], [-2.91, 2.81, 38.33], [-1.52, 3.63, 37.76], [-4.3, 3.63, 37.76], [-0.13, 6.13, 37.75], [-2.91, 1.13, 37.75], [-5.68, 1.27, 37.0], [-2.91, 5.99, 37.0], [-2.91, 2.24, 35.07], [-0.13, 5.02, 35.07], [-2.9, 4.88, 34.31], [-0.13, 2.38, 34.31], [-1.52, 7.38, 34.31], [-4.3, 7.38, 34.3], [-2.91, 6.56, 33.73], [-0.13, 0.7, 33.73], [-2.91, 4.45, 32.59], [-5.68, 2.81, 32.59], [-4.29, 3.63, 32.02], [-1.52, 3.63, 32.02], [-2.9, 6.13, 32.01], [-0.13, 1.13, 32.01], [-2.91, 1.27, 31.25], [-5.68, 5.99, 31.25], [-0.13, 2.26, 29.32], [-2.92, 5.0, 29.33], [-0.12, 4.9, 28.59], [-2.95, 2.38, 28.55], [-4.3, 7.35, 28.59], [-1.52, 7.4, 28.61], [-0.12, 6.58, 28.04], [-2.92, 0.69, 28.02], [-5.69, 4.48, 26.72], [-2.92, 2.77, 26.81], [-1.51, 3.62, 26.35], [-4.28, 3.62, 26.18], [-0.13, 6.17, 26.32], [-2.91, 1.09, 26.29], [-5.67, 1.27, 25.63], [-2.8, 5.94, 25.66], [-8.46, 2.11, 46.55], [-5.68, 5.16, 46.55], [-8.46, 4.83, 45.78], [-5.69, 2.44, 45.78], [-7.07, 7.39, 45.74], [-9.85, 7.38, 45.74], [-8.46, 6.52, 45.23], [-5.68, 0.74, 45.23], [-8.46, 4.44, 44.05], [-0.13, 2.83, 44.05], [-9.85, 3.63, 43.46], [-7.07, 3.63, 43.46], [-8.46, 6.12, 43.5], [-5.68, 1.15, 43.5], [-8.46, 1.25, 42.74], [-0.13, 6.02, 42.74], [-5.68, 2.24, 40.81], [-8.46, 5.02, 40.81], [-5.68, 4.88, 40.05], [-8.46, 2.38, 40.05], [-9.85, 7.38, 40.05], [-7.07, 7.38, 40.04], [-5.68, 6.56, 39.47], [-8.46, 0.7, 39.47], [-0.13, 4.45, 38.33], [-8.46, 2.81, 38.33], [-7.07, 3.63, 37.76], [-9.85, 3.63, 37.76], [-5.68, 6.13, 37.75], [-8.46, 1.13, 37.75], [-0.13, 1.27, 37.0], [-8.46, 5.99, 37.0], [-8.46, 2.24, 35.07], [-5.68, 5.02, 35.07], [-8.46, 4.88, 34.31], [-5.68, 2.38, 34.31], [-7.08, 7.38, 34.31], [-9.85, 7.38, 34.3], [-8.46, 6.56, 33.73], [-5.69, 0.7, 33.73], [-8.46, 4.45, 32.59], [-0.13, 2.81, 32.59], [-9.85, 3.63, 32.02], [-7.07, 3.63, 32.02], [-8.46, 6.13, 32.01], [-5.68, 1.13, 32.01], [-8.46, 1.27, 31.25], [-0.13, 5.99, 31.25], [-5.69, 2.24, 29.32], [-8.45, 5.0, 29.33], [-5.69, 4.83, 28.49], [-8.42, 2.4, 28.53], [-9.85, 7.41, 28.6], [-7.07, 7.36, 28.59], [-5.69, 6.53, 27.99], [-8.45, 0.71, 28.01], [-0.13, 4.48, 26.86], [-8.45, 2.77, 26.77], [-7.08, 3.62, 26.15], [-9.87, 3.61, 26.3], [-5.68, 6.17, 26.27], [-8.46, 1.09, 26.28], [-0.16, 1.36, 25.6], [-8.55, 5.96, 25.67]], "largest_force_eV_per_A": 0.075}, "notes_on_the_results": {"warnings": ["Alone, the slab of BaSiN₂ has states deep in its gap, as a face that isn't fully reconstructed does. Its bare levels, the dipole and the work may therefore be far from a real surface's, and so may the line-up where the crystals hardly bond."]}, "run_times": ["structure search with the learned potential PET-MAD and D3 (212 atoms): 322 s on 16 vCPUs (Intel Xeon).", "r²SCAN+rVV10 potentials and edges of a bulk crystal in our DFT code, 2 runs (4 to 16 atoms): 4 to 5 s each on 16 vCPUs (AMD EPYC).", "HSE06 band edges of a bulk crystal in our DFT code, 2 runs (4 to 16 atoms): 6 to 11 s each on 16 vCPUs (AMD EPYC, Intel Xeon).", "r²SCAN+rVV10 relaxation of a slab in our DFT code, 3 runs (84 to 212 atoms): 142 to 350 s each on 16 vCPUs (Intel Xeon).", "r²SCAN+rVV10 single point of a slab in our DFT code, 3 runs (84 to 212 atoms): 93 to 752 s each on 16 vCPUs (Intel Xeon)."]}